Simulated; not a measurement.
{"title": "Ordered monolayers of R–CH=CH₂ (R = phenyl) on diamond(111), with one H on each top C atom", "method": "Plane-wave PAW DFT in VASP 6.6.1, at 0 K with no vibrations. rev-vdW-DF2 relaxed the structures, and r²SCAN+rVV10, optB88-vdW and BEEF-vdW are single points on those. The three vdW-DFs use VASP's recommended PAW datasets at 500 eV, and r²SCAN+rVV10 harder ones at 600 eV. The single points have real-space projectors, a dipole correction and on a metal a finer mesh of k-points than the relaxations. Smearing is Gaussian, of 0.15 eV on a metal and otherwise 0.03, and energies are extrapolated to none. At each density, rigid molecules with extended chains were packed from random starts, the learned potential PET-MAD-S with D3 relaxed and varied the best of those, and DFT relaxed the lowest few. The free molecule is the lowest of up to four conformers, with its chain extended.", "known_errors": "This kind of calculation missed our marks against measured monolayers, each of which was compared at its measured density, or else at the one with the lowest energy per molecule. For 33 layers the change of work function was off by 0.5 to 0.6 eV (69 to 87%, by the functional), mostly too negative, which is about as poor as guessing one value. Only 8 of those were measured from a clean face, and there rev-vdW-DF2 was off by 0.4 eV (56%). The tilts of 22 were off by 23° (109%), mostly too large. The thicknesses of 13 were off by 18%, and the densities of 18 by 19%, both mostly too small. The energies are unchecked. A second, harder search of 55 random layers found a packing over 0.1 eV lower for 3 of them, by up to 0.3 eV (16%). It moved their changes of work function, which depend strongly on the packing, by about 0.14 eV (12%) on average, and by up to 1.6 eV. Finer k-points moved 16 layers' energies by at most 0.02 eV (0.3% on average). The layer is a perfect crystal with at most three molecules in its cell, on a flat face. So small a cell can space the heads unevenly, which overstates a layer's crowding. A real layer has disordered chains, domains and pinholes, and may rebuild the face, as thiolates do on Cu, Ag and Au by binding adatoms. The search started from the stated form of the head, with acidic protons free to move, so another form may be lower. No barrier to forming the layer, or to its falling apart, was calculated. The energies leave out the entropy that a gas loses on binding, and any solvent, so they don't by themselves say which density forms. ", "face": {"name": "diamond(111), with one H on each top C atom", "made": "The slab was cut from the bulk crystal, with 3 bilayers and an H-capped back. The lowest bilayer and its H are held. It keeps the lattice constants of r²SCAN+rVV10, and was relaxed again in each layer's own cell."}, "molecule": {"formula": "C₈H₈", "smiles": "C=Cc1ccccc1", "R": "phenyl"}, "equation": "C–H* + R–CH=CH₂ → C–CH₂CH₂R*", "notation": "* marks what is on the face, and a negative energy is downhill from the clean face and the gas. A tilt is from the face's normal, and the thickness runs from the clean face's highest atom to each molecule's highest, both other than H, and is averaged over the cell's molecules. The change of work function is that of the vacuum level over the face, against that under the slab. It leaves out band bending.", "layers": [{"molecules_per_nm²": 5.21, "area_per_molecule_Å²": 19.2, "molecules_in_the_cell": 2, "k_points": "2×4", "energy_of_the_equation_per_molecule_eV": {"rev-vdW-DF2": -0.24, "r²SCAN+rVV10": -0.35, "optB88-vdW": -0.37, "BEEF-vdW": 0.43}, "energy_per_area_in_rev-vdW-DF2_eV_per_nm²": -1.3, "change_of_work_function_eV": {"rev-vdW-DF2": -0.31, "r²SCAN+rVV10": -0.26, "optB88-vdW": -0.29, "BEEF-vdW": -0.29}, "tilt_of_each_tail_degrees": [14, 12], "thickness_Å": 6.9, "each_molecule's_bonds_to_the_face_Å": ["C–C 1.59", "C–C 1.59"], "packings_relaxed_with_the_potential": 80, "DFT's_other_packings_above_it_eV_per_molecule": [0.01, 0.01]}, {"molecules_per_nm²": 4.56, "area_per_molecule_Å²": 21.9, "molecules_in_the_cell": 2, "k_points": "2×3", "energy_of_the_equation_per_molecule_eV": {"rev-vdW-DF2": -0.65, "r²SCAN+rVV10": -0.75, "optB88-vdW": -0.78, "BEEF-vdW": -0.13}, "energy_per_area_in_rev-vdW-DF2_eV_per_nm²": -3.0, "change_of_work_function_eV": {"rev-vdW-DF2": -0.25, "r²SCAN+rVV10": -0.19, "optB88-vdW": -0.22, "BEEF-vdW": -0.23}, "tilt_of_each_tail_degrees": [21, 21], "thickness_Å": 6.7, "each_molecule's_bonds_to_the_face_Å": ["C–C 1.59", "C–C 1.59"], "packings_relaxed_with_the_potential": 80, "DFT's_other_packings_above_it_eV_per_molecule": [0.08, 0.1]}, {"molecules_per_nm²": 3.65, "area_per_molecule_Å²": 27.4, "molecules_in_the_cell": 1, "k_points": "3×4", "energy_of_the_equation_per_molecule_eV": {"rev-vdW-DF2": -0.52, "r²SCAN+rVV10": -0.59, "optB88-vdW": -0.63, "BEEF-vdW": -0.09}, "energy_per_area_in_rev-vdW-DF2_eV_per_nm²": -1.9, "change_of_work_function_eV": {"rev-vdW-DF2": -0.04, "r²SCAN+rVV10": 0.0, "optB88-vdW": -0.03, "BEEF-vdW": -0.04}, "tilt_of_each_tail_degrees": [32], "thickness_Å": 6.5, "each_molecule's_bonds_to_the_face_Å": ["C–C 1.59"], "packings_relaxed_with_the_potential": 55, "DFT's_other_packings_above_it_eV_per_molecule": [0.03, 0.03]}], "between_the_densities": {"molecules_per_nm²_with_the_lowest_energy_per_molecule": {"rev-vdW-DF2": 4.56, "r²SCAN+rVV10": 4.56, "optB88-vdW": 4.56, "BEEF-vdW": 4.56}, "one_density_is_within_0.05_eV_of_the_lowest_in_every_method": true, "energy_of_each_added_molecule_eV": {"from 3.65 to 4.56 per nm²": {"rev-vdW-DF2": -1.2, "r²SCAN+rVV10": -1.4, "optB88-vdW": -1.4, "BEEF-vdW": -0.3}, "from 4.56 to 5.21 per nm²": {"rev-vdW-DF2": 2.6, "r²SCAN+rVV10": 2.5, "optB88-vdW": 2.5, "BEEF-vdW": 4.3}}, "note": "An added molecule's energy is a small difference between two layers, which magnifies their errors several times."}, "structure_of_one_layer": {"molecules_per_nm²": 3.65, "cell_Å": [[-6.288, 2.178, 0.0], [0.0, -4.357, 0.0], [0.0, 0.0, 36.0]], "atoms_Å": ["C -3.77 0.73 2.10 held", "H -3.77 0.73 1.00 held", "C -5.03 0.00 2.61 held", "C -2.51 0.00 4.16", "C -3.77 -0.73 4.67", "C -1.26 -0.72 6.25", "C -2.53 -1.45 6.71", "H -2.58 -1.42 7.81", "C -5.03 -1.45 2.10 held", "H -5.03 -1.45 1.00 held", "C 0.00 0.00 2.61 held", "C -3.77 -2.18 4.16", "C -5.03 1.45 4.66", "C -2.52 -2.91 6.24", "C -3.79 0.72 6.70", "H -3.84 0.71 7.81", "C -1.26 -3.63 2.10 held", "H -1.26 -3.63 1.00 held", "C -2.52 0.00 2.61 held", "C -0.00 0.00 4.16", "C -1.26 -0.72 4.68", "C -5.03 1.45 6.20", "C 0.02 -1.45 6.69", "H 0.09 -1.42 7.79", "C -2.52 -1.45 2.10 held", "H -2.52 -1.45 1.00 held", "C -3.77 -2.18 2.61 held", "C -1.26 -2.18 4.17", "C -2.51 -2.91 4.68", "C 0.00 -2.91 6.24", "C -1.25 -3.64 6.80", "C 0.00 -1.45 2.10 held", "H 0.00 -1.45 1.00 held", "C -1.26 -2.18 2.61 held", "C -5.03 -0.00 4.16", "C -0.01 -2.91 4.68", "C -3.78 -0.73 6.21", "C -5.02 -1.46 6.70", "H -4.99 -1.47 7.82", "C -1.28 -3.51 8.38", "C -0.97 -4.55 9.49", "C -1.13 -3.84 10.81", "C -0.02 -3.35 11.50", "C -0.17 -2.63 12.69", "C -1.44 -2.39 13.20", "C -2.56 -2.88 12.53", "C -2.41 -3.60 11.34", "H -0.61 -2.68 8.64", "H -2.27 -3.13 8.66", "H 0.06 -4.93 9.43", "H -1.64 -5.42 9.46", "H 0.98 -3.53 11.09", "H 0.71 -2.24 13.21", "H -1.57 -1.81 14.12", "H -3.57 -2.70 12.92", "H -3.29 -3.99 10.82"]}, "run_times": ["rev-vdW-DF2 relaxation of a molecule in VASP, with the learned potential PET-MAD-S choosing the steps (16 atoms): 182 s on 32 vCPUs (AMD EPYC).", "single points of a molecule in VASP, in rev-vdW-DF2, optB88-vdW, BEEF-vdW (16 atoms): 228 s on 32 vCPUs (AMD EPYC).", "single points of a molecule in VASP, in r²SCAN+rVV10 (16 atoms): 227 s on 32 vCPUs (AMD EPYC).", "search over packings with the learned potential PET-MAD-S and D3, 2 runs (88 to 96 atoms): 353 to 358 s each on 32 vCPUs (Intel Xeon).", "rev-vdW-DF2 relaxation in VASP, with the learned potential PET-MAD-S choosing the steps, 15 runs (56 to 96 atoms): 187 to 633 s each on 32 vCPUs (AMD EPYC, Intel Xeon).", "single points in VASP, in rev-vdW-DF2, optB88-vdW, BEEF-vdW, 5 runs (56 to 96 atoms): 218 to 797 s each on 32 vCPUs (AMD EPYC).", "single points in VASP, in r²SCAN+rVV10, 6 runs (40 to 96 atoms): 203 to 618 s each on 32 vCPUs (AMD EPYC, Intel Xeon).", "single points in VASP, in rev-vdW-DF2, with spin, 3 runs (56 to 96 atoms): 233 to 411 s each on 32 vCPUs (AMD EPYC).", "search over packings with the learned potential PET-MAD-S and D3 (56 atoms): 163 s on 16 vCPUs (Intel Xeon).", "rev-vdW-DF2 relaxation in VASP, with the learned potential PET-MAD-S choosing the steps, 2 runs (40 atoms): 284 to 392 s each on 16 vCPUs (AMD EPYC).", "single points in VASP, in rev-vdW-DF2, optB88-vdW, BEEF-vdW (40 atoms): 327 s on 16 vCPUs (Intel Xeon)."]}